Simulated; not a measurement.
{"reaction": "Ta((CH3)3CN)(N(CH3)2)3 + H → Ta(CH3C(CH2)(CH3)N)(N(CH3)2)3 + H2", "what": "Abstraction in the gas: H takes H from C.", "abbreviations": {"(CH3)3CN": "tert-butylimido, bound by N"}, "about": "One reaction of two uncharged molecules in the gas. The first is a precursor for atomic layer or chemical vapour deposition, a fragment of one or the product of its earlier exchanges, and the other a co-reactant, etchant, by-product or radical that it may meet. Such reactions run where doses overlap, and are only analogues of those on a surface. The reaction was listed by rule, so the same pair may react faster in another way, and its molecules may never have been made. Each is taken as a monomer, though some, such as BH3 and many of Al's, dimerise. Formulas show which atoms are joined, and no multiple bonds.", "method": {"program": "PySCF 2.15.1, in Gaussian basis sets with density fitting. Elements beyond Kr have scalar-relativistic core potentials, and lighter ones no relativity.", "search": "The learned potential OrbMol-v2 searched each molecule's shapes, conformers and spins. It sought the path from random guesses with the bonds half made, and by drawing the free molecules together, and followed each saddle down on both sides. Isomers of one complex are taken to interconvert freely.", "structures": "The lowest few forms of each molecule and the lowest path's saddles were relaxed in ωB97X-D3(BJ), in def2-TZVP with def2-SVP on C and H. So were that path's intermediates, and the reactants' complex and the deepest one where the potential binds them by over 34 kJ/mol, in one whole spin. That functional also gave the harmonic vibrations (by finite differences), the dipoles, the Mayer bond orders and the Hirshfeld charges, whose free atoms are spherical, spin-restricted Hartree–Fock ones.", "energies": "Single points on those structures in def2-TZVPD, with no counterpoise correction. ωB97M-V is the main method, and each molecule has the spin that is lowest in it. Open shells are unrestricted, and so is a singlet saddle, pair's complex or molecule with a partly filled d shell, where ωB97X-D3(BJ) finds that lower. Those states were tested for stability only in that functional, from which the others start. The d⁰ molecules of Cr, Ru and Os were tested too, unless a doubt says otherwise, but are taken as open shells only where all four functionals prefer that by 8 kJ/mol or more, since exact exchange favours it. Other singlet molecules are restricted and untested. r²SCAN has no exact exchange, and usually puts barriers too low. Spin–orbit coupling is left out, but for the levels of free O, OH and halogen atoms, which are from separate first-order PBE0 runs in our DFT code.", "thermal_terms": "Ideal gases at 1 bar, of rigid rotors with unscaled harmonic vibrations, each in one conformer. The entropy of modes under about 100 cm⁻¹ is damped by Grimme's formula. All the methods share these terms.", "rates": "Transition-state theory from the free reactants over each saddle, with Eckart's tunnelling. That is in series with their meeting, as hard spheres 5 Å across, and with the products' parting, by detailed balance with such a meeting (or for a single product, with its falling apart at kT/h). They're forward rates, in the limit of high pressure, with any complex in a steady state. An error of 10 kJ/mol changes one eightfold at 300 °C. The shared entropies' error can be tenfold too, and isn't in the spread."}, "known_errors": ["Against measurements on small molecules, ωB97M-V missed three of our five marks. Its reaction enthalpies are off by 7 kJ/mol on average (8%) in 27 cases with no transition metal, which passed, and by 20 (24%) in 14 with one, which missed. Its 16 rates of abstraction are off threefold on average, which passed. Its 12 other rates are off twentyfold, and their changes between like cases by 106%, which missed. The worst are its only two of transition metals: Ti(NMe2)4 with NH3 is ten million times too slow, for no known reason, and Fe(CO)4 with H2, which changes spin, 20,000 times too fast. Its 20 activation energies are off by 7 kJ/mol (42%), which missed. In that order CCSD(T), which lacks that Ti case, is off by 6%, 16%, elevenfold, eightfold and 21%. Four more cases have no calculated rate. Nearly all the rates are of silanes and germanes, and none is of Mo, W, Ru, Rh or Ir, nor of an exchange between centres, a silylation, an addition to an oxo or a transfer of O.", "In 47 random cases with a rate, most of them small, a separate search from other random starts gave one over ten times higher in 1 (2%), by 300,000 times, and over ten times lower in 2.", "DFT refines only the potential's lowest saddle for a stage, unless that fails. "], "molecules": {"Ta((CH3)3CN)(N(CH3)2)3": {"spin": "singlet", "reacting_bonds": ["C–H 1.10 Å, order 0.96"], "charges_e": ["Ta +0.67", "C -0.12"], "dipole_D": 1.52, "symmetry_number": 3}, "H": {"spin": "doublet", "dipole_D": 0.0, "symmetry_number": 1}, "Ta(CH3C(CH2)(CH3)N)(N(CH3)2)3": {"spin": "doublet", "charges_e": ["Ta +0.67"], "dipole_D": 1.9, "symmetry_number": 1}, "H2": {"spin": "singlet", "reacting_bonds": ["H–H 0.76 Å, order 1.00"], "dipole_D": 0.0, "symmetry_number": 2}}, "reaction_enthalpy_at_298_K_kJ_mol": {"ωB97M-V": -0.7, "PW6B95-D3(BJ)": -4.7, "PBE0-D3(BJ)": -0.7, "r²SCAN-D4": -21.0, "range": "20.3 kJ/mol, of values near zero", "signs": "too near zero to tell"}, "of_which_zero_point_kJ_mol": -12.2, "reaction_entropy_at_298_K_J_mol_K": 36.4, "ωB97M-V_reaction_free_energy_at_1_bar_kJ_mol": {"100 °C": -14.4, "200 °C": -18.3, "300 °C": -22.5, "400 °C": -26.7}, "paths": [{"whole_spin": "doublet", "tries": 224, "path": "The lowest found. A lower one may exist.", "stages": [{"saddle_between": "the reactants' complex and the products' complex, by descents on the potential, whose saddle is like this one", "imaginary_mode_cm-1": "1369i", "enthalpy_over_the_free_reactants_at_298_K_kJ_mol": {"ωB97M-V": 41.2, "PW6B95-D3(BJ)": 32.9, "PBE0-D3(BJ)": 27.4, "r²SCAN-D4": 8.6, "range": "32.6 kJ/mol, 118% of their mean size", "signs": "agree"}, "of_which_zero_point_kJ_mol": -7.1, "entropy_at_298_K_J_mol_K": -79.5, "parting": ["C–H 1.40 Å, order 0.43"], "forming": ["H–H 0.93 Å, order 0.56"], "charge_on_the_first_reactants_atoms_e": 0.05, "spin_on_them": 0.62, "structure_Å": "Ta 0.00 0.00 0.00; C -1.07 3.90 -0.25; H -0.44 3.81 -1.15; H -1.75 4.76 -0.38; H -0.41 4.10 0.61; C -1.86 2.61 -0.02; C -2.72 2.73 1.25; H -3.28 1.80 1.42; H -3.44 3.56 1.16; H -2.08 2.91 2.12; C -2.73 2.29 -1.22; H -3.64 3.35 -1.38; H -2.20 2.29 -2.19; H -3.39 1.42 -1.10; N -0.94 1.51 0.15; C 0.78 -2.08 1.91; H 1.29 -2.31 0.96; H 0.21 -2.99 2.20; H 1.56 -1.91 2.67; N -0.10 -0.93 1.75; C -0.79 -0.57 2.97; H -1.43 -1.40 3.32; H -1.42 0.31 2.80; H -0.07 -0.34 3.79; C -0.82 -0.73 -2.77; H -0.37 -1.43 -3.51; H -0.30 0.24 -2.87; H -1.88 -0.57 -3.06; N -0.70 -1.24 -1.42; C -1.36 -2.51 -1.23; H -0.93 -3.29 -1.89; H -2.44 -2.45 -1.45; H -1.25 -2.85 -0.19; C 2.45 1.85 -0.53; H 3.32 1.91 0.16; H 2.82 2.12 -1.54; H 1.71 2.60 -0.22; N 1.86 0.53 -0.52; C 2.79 -0.50 -0.94; H 2.30 -1.48 -0.99; H 3.20 -0.29 -1.94; H 3.65 -0.59 -0.24; H -4.23 4.06 -1.45"}], "lowest_complexes_found": [{"what": "the reactants' complex", "enthalpy_over_the_free_reactants_at_298_K_kJ_mol": {"ωB97M-V": -30.1, "PW6B95-D3(BJ)": -34.6, "PBE0-D3(BJ)": -30.3, "r²SCAN-D4": -49.4, "range": "19.3 kJ/mol, 53% of their mean size", "signs": "agree"}, "entropy_at_298_K_J_mol_K": -87.6, "parting": ["C–H 1.10 Å, order 0.97"], "forming": ["H–H 4.33 Å, order 0.00"], "other_bonds_between_the_two": ["Ta–H 1.81 Å, order 0.98"], "charge_on_the_first_reactants_atoms_e": 0.16, "spin_on_them": 1.0}]}], "rates": {"°C": [100, 200, 300, 400], "log10_rate_constant_cm3_per_molecule_and_s": {"ωB97M-V": [-15.8, -14.6, -13.8, -13.2], "PW6B95-D3(BJ)": [-14.6, -13.7, -13.1, -12.6], "PBE0-D3(BJ)": [-13.9, -13.1, -12.6, -12.2], "r²SCAN-D4": [-11.3, -11.1, -10.9, -10.7], "range": [4.5, 3.5, 2.9, 2.5]}, "ωB97M-V_log10_chance_per_collision": [-7.1, -6.0, -5.3, -4.7], "ωB97M-V_limited_at_300_°C_by": "a saddle", "ωB97M-V_tunnelling_factor_at_the_highest_saddle": [3.8, 2.2, 1.7, 1.5]}, "run_times": ["search over shapes, conformers and spins, with the learned potential OrbMol-v2, 2 runs (41 to 42 atoms): 186 to 234 s each on 16 vCPUs (AMD EPYC).", "ωB97X-D3(BJ) relaxations and vibrations, and single points in four functionals, in PySCF, 2 runs (41 to 42 atoms): 6,239 to 6,271 s each on 32 vCPUs (AMD EPYC).", "ωB97X-D3(BJ) relaxations and vibrations, and single points in four functionals, in PySCF, 2 runs (1 to 2 atoms): 3 to 8 s each on 4 vCPUs (AMD EPYC).", "search over shapes, conformers and spins, with the learned potential OrbMol-v2 (2 atoms): 12 s on 4 vCPUs (Intel Xeon).", "search for a reaction's path, with the learned potential OrbMol-v2 (43 atoms): 1,689 s on 16 vCPUs (AMD EPYC).", "ωB97X-D3(BJ) saddle search and vibrations, and single points in four functionals, in PySCF (43 atoms): 8,904 s on 32 vCPUs (AMD EPYC).", "ωB97X-D3(BJ) relaxation of a complex, its vibrations, and single points in four functionals, in PySCF (43 atoms): 15,395 s on 32 vCPUs (Intel Xeon).", "search for a reaction's path, with the learned potential OrbMol-v2 (43 atoms): 1,726 s on 32 vCPUs (AMD EPYC)."]}